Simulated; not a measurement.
{"formula": "BaLaAs2S6", "space_group": "P2_1/c", "property": "effective masses", "method": {"name": "r²SCAN+rVV10 without spin–orbit coupling or phonons, as the bare bands' conductivity masses, averaged over each edge's carriers at 300 K", "program": "The DFT code and BoltzTraP2 26.3.1", "known_error": "In our tests against HSE06 with spin–orbit coupling, r²SCAN's mean masses were 8% off for the electrons of 12 semiconductors and 13% off for the holes of nine, which were mostly too light."}, "notes": ["A carrier's mass is the harmonic mean over directions.", "The distance to the next band is the least at one k-point, among the states within 0.1 eV of the edge.", "Coordinates of k are in the reciprocal axes of the conventional cell.", "The remaining notes are on the crystal's structure and ground state.", "The gap in r²SCAN+rVV10 is typically 20 to 30% too narrow, by our tests."], "structure": {"cell": {"a": 4.368, "b": 14.414, "c": 15.659, "beta": 93.63}, "sites": [["Ba", "4e", 0.2338, 0.1939, 0.1816], ["La", "4e", 0.2881, 0.1303, 0.9064], ["As", "4e", 0.3423, 0.5431, 0.8042], ["As", "4e", 0.3821, 0.6402, 0.0142], ["S", "4e", 0.1578, 0.0106, 0.0536], ["S", "4e", 0.2394, 0.1685, 0.3869], ["S", "4e", 0.2466, 0.6757, 0.7229], ["S", "4e", 0.2662, 0.7108, 0.4712], ["S", "4e", 0.2942, 0.0989, 0.5949], ["S", "4e", 0.3291, 0.5226, 0.2835]], "relaxed_in": "r²SCAN+rVV10", "starting_structure": "a guess, made by putting other elements into another crystal's structure, and relaxing or resizing it with learned potentials"}, "values": {"electron_mass_mₑ": 1.0, "electron_masses_by_direction_mₑ": {"along a": 0.41, "along b": 3.2, "normal to the ab plane": 4.7}, "electron_density_of_states_mass_mₑ": 2.5, "effective_density_of_conduction_states_at_300_K_per_cm3": 9.9e+19, "conduction_bottom_at": "zone-boundary point k = (0, 0.5, 0)", "distance_to_the_next_conduction_band_eV": 0.0, "hole_mass_mₑ": 1.2, "hole_masses_by_direction_mₑ": {"at 35° from a": 0.9, "at 22° from [101]": 1.3, "along b": 1.7}, "hole_density_of_states_mass_mₑ": 1.6, "effective_density_of_valence_states_at_300_K_per_cm3": 5.2e+19, "valence_top_at": "near k = (0.49, 0, 0.25)", "distance_to_the_next_valence_band_eV": 0.0}, "ground_state": {"method": "r²SCAN+rVV10", "program": "dft", "energy_above_hull_meV_per_atom": 0, "magnetic_order": "none"}, "run_times": {"this_property": ["r²SCAN+rVV10 single point with band energies, 7 runs (40 atoms, 12 k-points): from 8 s (bands at 2 k-points) to 4.0 min (bands at 320 k-points) on 16 vCPUs (AMD EPYC), summing to 15 min.", "BoltzTraP2, band interpolation and Boltzmann transport (40 atoms, 12 bands, 648 irreducible k-points): 11 s on 4 vCPUs (AMD EPYC).", "Together these used 4.1 vCPU-hours."]}}